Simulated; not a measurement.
{"formula": "CmIrH6", "space_group": "R-3m", "property": "magnetic ground state among collinear orders", "method": {"name": "r²SCAN", "program": "dft", "known_error": "On compounds of Ce, Yb and the actinides in our tests, it told rightly whether a magnet has a net moment or is an antiferromagnet in 29 of 41, and gave moments to 30 of 43 that have no magnetic order."}, "notes": ["The moments are spins alone, and a site's is that within a sphere whose radius is about 0.4 of its atom's shortest bond.", "The values with spin–orbit coupling rest on a further run, with no atom moved and the spins started along c. All the others leave it out.", "Nearly all the compounds of Cm from which the hull is built are copies of like elements' compounds, so a missing competing phase is likelier than usual.", "The gap in r²SCAN is typically 20 to 30% too narrow, by our tests.", "With spin–orbit coupling a gap in r²SCAN is usually too narrow, so it needn't be nearer the real one than the gap without."], "caution": "Some of these results are doubtful; see the notes after them.", "structure": {"cell": {"a": 4.536, "c": 11.808}, "sites": [["Cm", "3a", 0, 0, 0], ["Ir", "3b", 0, 0, 0.5], ["H", "18h", 0.1585, 0.8415, 0.244]], "relaxed_in": "r²SCAN", "starting_structure": "a guess, made by putting other elements into another crystal's structure, with its cell estimated from like compounds, by learned potentials and a fit to DFT's volumes"}, "values": {"magnetic_order": "antiferromagnetic", "kind_of_order_is_decided_in_this_method": true, "net_moment_μB_per_formula_unit": 0.0, "site_moments_μB": {"Cm": [6.56, -6.56]}, "with_spin_orbit": {"sizes_of_spin_moments_μB": {"Cm": 6.39}}, "without_it_on_the_same_k_points": {"sizes_of_spin_moments_μB": {"Cm": 6.56}}, "list_of_orders": [{"order": "the ground state's order (spins opposed in 2/3 of the Cm–Cm pairs at 4.54 Å and 2/3 at 4.73 Å)", "energy_meV_per_magnetic_atom": -2.7}, {"order": "spins opposed in 2/3 of the Cm–Cm pairs at 4.54 Å and 1/3 at 4.73 Å", "energy_meV_per_magnetic_atom": -2.6}, {"order": "spins opposed in none of the Cm–Cm pairs at 4.54 Å and all at 4.73 Å", "energy_meV_per_magnetic_atom": -1.3}, {"order": "parallel spins", "energy_meV_per_magnetic_atom": 0}]}, "ground_state": {"method": "r²SCAN", "program": "dft", "energy_above_hull_meV_per_atom": 0}, "notes_on_the_results": {"notes": ["By their coarse meshes of k-points, the list's energies can be several meV off.", "Spins are opposed in 2/3 of the Cm–Cm pairs at 4.54 Å and in 2/3 at 4.73 Å. The spins form alternating (012) layers, 3.3 Å apart.", "This is the lowest state found from four collinear starts. The list's distances and energies, per Cm, are from rougher runs with fewer k-points, on the structure relaxed from parallel spins. With the full k-points, and relaxed only where that promised a gain, this state lies 2.5 meV per Cm below parallel spins. Relaxing this order promised next to no gain, so its structure is the one to which the parallel start relaxed."]}}